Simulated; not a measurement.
{"formula": "Y5PdSb2", "space_group": "Pnma", "property": "Bader charges", "method": {"name": "r²SCAN+rVV10, with Bader's analysis of the density", "program": "our DFT code", "known_error": "In our tests on over 100 crystals, our DFT code's and VASP's mean charges of an element differed by 0.01 e in the median, and by about 0.3 e at most, in perchlorates, where our DFT code's match a calculation with all the electrons."}, "notes": ["Sites are numbered by element in the order of the structure's list, and are given only where an element's atoms differ by 0.05 e or more.", "A Bader charge is not an oxidation state: in a salt it's usually smaller, and in an alloy it also counts how the atoms share the space.", "Our own script averages the atoms' charges, and gives any maximum of the density on a bond between two like atoms of a non-metal or metalloid to those atoms.", "Electrons between the atoms, as in an electride, count as an atom's unless the density has a maximum there.", "The values leave out spin–orbit coupling."], "caution": "The crystal's structure or ground state is in some doubt; see the notes after the results.", "structure": {"cell": {"a": 12.232, "b": 8.841, "c": 8.01}, "sites": [["Y", "4c", 0.0002, 0.25, 0.0402], ["Y", "4c", 0.2128, 0.25, 0.3322], ["Y", "4c", 0.3039, 0.25, 0.8589], ["Y", "8d", 0.0707, 0.0432, 0.6822], ["Pd", "4c", 0.486, 0.25, 0.0804], ["Sb", "8d", 0.1738, 0.5062, 0.061]], "relaxed_in": "r²SCAN+rVV10", "starting_structure": "a guess, made by putting other elements into another crystal's structure, and relaxing or resizing it with learned potentials"}, "values": {"mean_charges_e": {"Y": 1.39, "Pd": -2.77, "Sb": -2.09}, "charges_of_unlike_sites_e": {"Y1": 1.25, "Y2": 1.58, "Y3": 1.46, "Y4": 1.33}, "mean_basin_volumes_Å3": {"Y": 19.2, "Pd": 37.9, "Sb": 41.4}}, "ground_state": {"method": "r²SCAN+rVV10", "program": "our DFT code", "energy_above_hull_meV_per_atom": 0, "magnetic_order": "ferromagnetic", "kind_of_order_is_decided_in_this_method": false}, "notes_on_the_results": {"notes": ["The remaining notes are on the crystal's structure and ground state.", "The magnetic order is undecided, since a rougher run with opposed spins, which are slight within the atomic spheres, ended near or below parallel spins and wasn't followed up. DFT often gives a metal weak moments that the real one lacks, so this one's may not be real."]}, "run_times": {"this_property": ["Our DFT code, r²SCAN+rVV10 single point with Bader charges (32 atoms, 96 k-points, spin-polarised): 4.1 min on 16 vCPUs (Intel Xeon)."]}}